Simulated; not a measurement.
{"material": "C2/c Li₃TaO₄(010) on Amm2 BaTiO₃(100)", "family": "junctions of semiconductors and insulators", "design": {"substrate": "BaTiO3 Amm2", "film": "Li3TaO4", "fit": 1}, "method": "One abrupt interface between two stoichiometric slabs in vacuum, at 0 K, with the film strained to the substrate. Indices are on the axes of each space group's standard setting. Each crystal was relaxed beforehand in r²SCAN+rVV10 in VASP. The learned potential PET-MAD ranked its faces and endings, and with D3 chose the arrangement, and but for magnetic metals and some other magnets set the film's thinning and inner displacements and each slab's far face, which DFT holds as they are. r²SCAN+rVV10 in our DFT code (PAW, 480 eV, dipole correction) relaxed up to 6 Å on each side of the interface, and the same atoms of each slab alone, for up to three pairs of endings. The values are those of the pair with the highest work of separation less the cost of its two cuts, which is the potential's less what the bare slabs gain in DFT. Band edges are those of the unstrained bulk crystals in HSE06, plus any spin–orbit shift from r²SCAN in VASP, lined up by the atoms' potentials in each slab's middle, and followed to the interface along any field there.", "check_against_measurements": {"summary": "The valence offsets were compared with published measurements on 103 pairs, whatever face was measured, and the conduction offsets on 40, many of them derived from measured gaps. They were 0.91 and 0.93 eV off (root mean square). Half of the valence offsets were within 0.38 eV, but 19 missed by over 1 eV, and the worst by 3.9 eV. Sorted afterwards, those with a face that is said to be made neutral by a partly filled plane, or with a warning of a field, did no better than predicting no change, and those with a gap of over 6 eV were about 1.2 eV off. The work and the dipole are unchecked. About a fifth of the library was added after this comparison: most of its magnets, ordered alloys and semimetals, every crystal of over 24 atoms, and those with Pr, Nd or a noble gas.", "properties": {"valence offset": {"bar": "missed, with a mean error in a change of 0.92 eV, against a bar of 0.35 and 1.76 for predicting no change", "least_change_taken_as_resolved": "0.95 eV"}, "conduction offset": {"bar": "missed, with a mean error in a change of 0.70 eV, against a bar of 0.35 and 1.42 for predicting no change", "least_change_taken_as_resolved": "0.95 eV"}}}, "warnings": ["Only those faces of Li₃TaO₄ that have small cells were tried, so it may have one of lower energy.", "Nothing tests how far the two crystals would react in time, or whether this interface could be grown. Other faces, endings or oxygen contents can give very different values."], "substrate": {"formula": "BaTiO3", "space_group": "Amm2", "lattice_lengths_A": [3.972, 5.668, 5.683], "face": "(100)", "cells_in_the_ending": 1, "outer_planes_before_relaxing": "TiO₂, BaO at 2.0 Å", "on_the_relaxed_bare_face": "each element's outermost atom lies at a depth of 0.0 Å for O, 0.1 Å for Ti and 1.9 Å for Ba", "hse06_gap_eV": 3.52, "r2scan_rvv10_gap_without_spin_orbit_coupling_eV": 2.44, "spin_orbit_coupling_included": true, "bare_ionisation_energy_eV": 7.51, "bare_electron_affinity_eV": 3.99}, "film": {"formula": "Li3TaO4", "space_group": "C2/c", "lattice_lengths_A": [8.431, 8.459, 9.246], "face": "(010)", "cells_in_the_ending": 1, "outer_planes_before_relaxing": "Li₆O₈, Ta₂ at 0.3 Å, Li₄Ta₂O₈ at 2.3 Å, Li₂ at 2.5 Å", "on_the_relaxed_bare_face": "each element's outermost atom lies at a depth of 0.0 Å for O, 0.0 Å for Li and 0.4 Å for Ta", "note": "The lattice lengths are the unstrained crystal's, and the bare levels the strained film's.", "hse06_gap_eV": 6.16, "r2scan_rvv10_gap_without_spin_orbit_coupling_eV": 5.12, "spin_orbit_coupling_included": true, "bare_ionisation_energy_eV": 7.19, "bare_electron_affinity_eV": 1.03}, "fit": "1 cell of Li₃TaO₄(010) on 4 of BaTiO₃(100), with [100] along [011], in 64.4 Å² and 260 atoms; the film is strained by −2.5% and −4.8% in the plane and +3.9% along its normal", "values": {"valence_offset_eV": -0.1, "conduction_offset_eV": 2.54, "work_of_separation_J_per_m2": 1.96, "shortest_distance_across_A": 1.99, "interface_dipole_eV": -0.41, "alignment": "between types I and II, as the two valence edges are nearly level"}, "standard_errors": {}, "definitions": {"valence_offset_eV": "The film's valence edge less the substrate's.", "conduction_offset_eV": "The film's conduction edge less the substrate's.", "work_of_separation_J_per_m2": "The energy to part the interface into two relaxed slabs, with the film still strained.", "shortest_distance_across_A": "The shortest distance between an atom of the substrate and one of the film.", "interface_dipole_eV": "How far joining raises the film's levels against the substrate's, from where a common vacuum level puts them."}, "search": ["the learned potential PET-MAD, with D3's dispersion, relaxed 32 placings of 2 pairs of endings, and has a work of separation of 2.15 J/m² for this one", "BaTiO₃ ends, before relaxing and in one cell of its face, in TiO₂, BaO at 2.0 Å", "Li₃TaO₄ ends, before relaxing and in one cell of its face, in Li₆O₈, Ta₂ at 0.3 Å, Li₄Ta₂O₈ at 2.3 Å, Li₂ at 2.5 Å"], "other_endings": ["in the same DFT with BaTiO₃ ending in BaO, TiO₂ at 2.0 Å, which ranks 0.95 J/m² behind: valence offset −1.55 eV, conduction offset +1.10 eV, dipole +1.73 eV and work of separation 1.01 J/m², with a bare ionisation energy of 3.91 eV for BaTiO₃ and Li–O nearest across (its joined cell's furthest atom, of Li, moved 1.38 Å; less sure, for a rearranged joined cell)"], "bonding": "shortest distance across 1.99 Å (O–Ti, the film's atom first); contacts within 1.17 times their covalent radii and 0.7 Å of both atoms' shortest: O–Ti 6.2 per nm² at 1.99–2.17 Å, Li–O 9.3 per nm² at 2.00–2.10 Å, Ta–O 3.1 per nm² at 2.19 Å", "structure": {"cell_A": [[-8.027, 0.0, 0.0], [3.992, -8.027, 0.0], [0.0, 0.0, 53.76]], "symbols": "Ba O Ti O O Ba O Ti O O Ba O Ti O O Ba O Ti O O Ba O Ti O O Ba O Ti O O Ba O Ti O O Ba O Ti O O Ba O Ti O O Ba O Ti O O Ba O Ti O O Ba O Ti O O Ba O Ti O O Ba O Ti O O Ba O Ti O O Ba O Ti O O Ba O Ti O O Ba O Ti O O Ba O Ti O O Ba O Ti O O Li Li O O Li Li Li Li O O O O O O Ta Ta Ta Ta O O O O O O Li Li Li Li O O Li Li Li Li O O Li Li Li Li O O O O O O Ta Ta Ta Ta O O O O O O Li Li Li Li O O Li Li Li Li O O Li Li Li Li O O O O O O Ta Ta Ta Ta O O O O O O Li Li Li Li O O Li Li Li Li O O Li Li Li Li O O O O O O Ta Ta Ta Ta O O O O O O Li Li Li Li O O Li Li Li Li O O Li Li Li Li O O O O O O Ta Ta Ta Ta O O O O O O Li Li Li Li O O Li Li", "substrate_atoms": 100, "positions_from_the_learned_potential_A": [[-4.02, -4.02, 6.96], [-1.96, -1.95, 6.91], [-2.04, -2.04, 8.81], [-1.98, -3.95, 8.82], [-3.95, -1.97, 8.82], [-4.02, -4.01, 10.86], [-1.96, -1.95, 10.85], [-2.05, -2.05, 12.82], [-1.97, -3.93, 12.82], [-3.94, -1.96, 12.82], [-4.02, -4.01, 14.81], [-1.96, -1.95, 14.81], [-2.05, -2.05, 16.79], [-1.97, -3.93, 16.79], [-3.94, -1.96, 16.79], [-4.02, -4.01, 18.78], [-1.96, -1.95, 18.78], [-2.06, -2.07, 20.73], [-1.96, -3.92, 20.76], [-3.92, -1.95, 20.76], [-4.01, -3.99, 22.8], [-1.94, -1.97, 22.74], [-2.11, -1.94, 24.65], [-1.99, -3.89, 24.84], [-3.92, -1.89, 24.7], [-4.01, -0.0, 6.96], [2.05, -5.96, 6.91], [1.96, -6.05, 8.81], [2.03, -7.96, 8.82], [0.05, -5.98, 8.82], [-0.02, -8.02, 10.86], [2.05, -5.96, 10.85], [1.95, -6.06, 12.82], [2.03, -7.95, 12.82], [0.07, -5.97, 12.82], [-0.02, -8.02, 14.81], [2.05, -5.97, 14.81], [1.95, -6.06, 16.79], [2.03, -7.95, 16.79], [0.07, -5.97, 16.79], [-0.02, -8.02, 18.78], [2.05, -5.97, 18.78], [1.93, -6.07, 20.73], [2.04, -7.93, 20.77], [0.08, -5.96, 20.76], [-0.03, -8.0, 22.77], [2.03, -5.95, 22.75], [2.06, -6.09, 24.64], [2.07, -7.95, 24.68], [0.09, -5.97, 24.83], [-0.01, -4.02, 6.96], [-5.97, -1.95, 6.91], [-6.05, -2.04, 8.81], [-5.99, -3.95, 8.82], [0.06, -1.97, 8.82], [-0.0, -4.01, 10.86], [-5.97, -1.95, 10.85], [-6.07, -2.05, 12.82], [-5.98, -3.93, 12.82], [0.08, -1.96, 12.82], [-0.01, -4.01, 14.81], [-5.97, -1.95, 14.81], [-6.07, -2.05, 16.79], [-5.98, -3.93, 16.79], [0.08, -1.96, 16.79], [-0.01, -4.01, 18.78], [-5.97, -1.95, 18.78], [-6.08, -2.07, 20.75], [-5.97, -3.92, 20.77], [0.09, -1.96, 20.76], [-0.01, -4.01, 22.85], [-5.96, -1.94, 22.75], [-6.08, -2.07, 24.69], [-5.94, -3.9, 24.71], [0.14, -1.94, 24.72], [-8.02, -0.0, 6.96], [-1.97, -5.96, 6.91], [-2.05, -6.05, 8.81], [-1.99, -7.96, 8.82], [-3.96, -5.98, 8.82], [-4.03, -8.02, 10.86], [-1.97, -5.96, 10.85], [-2.06, -6.06, 12.82], [-1.98, -7.95, 12.82], [-3.95, -5.97, 12.82], [-4.03, -8.02, 14.81], [-1.97, -5.97, 14.81], [-2.06, -6.06, 16.79], [-1.98, -7.95, 16.79], [-3.95, -5.97, 16.79], [-4.03, -8.02, 18.78], [-1.97, -5.97, 18.78], [-2.08, -6.06, 20.72], [-1.97, -7.92, 20.77], [-3.93, -5.96, 20.77], [-8.0, -0.02, 22.75], [-1.94, -5.94, 22.77], [-2.1, -6.12, 24.65], [-1.98, -7.92, 24.73], [-3.96, -5.98, 24.69], [-2.08, -1.91, 46.8], [0.17, -7.97, 46.8], [-6.0, -3.84, 46.84], [-3.93, -6.04, 46.85], [0.03, -3.9, 46.74], [-1.93, -5.99, 46.74], [2.07, -5.79, 46.76], [-3.98, -4.09, 46.76], [0.15, -1.83, 46.79], [-6.05, -0.03, 46.8], [2.12, -7.99, 46.72], [-4.02, -1.89, 46.72], [0.06, -6.0, 46.46], [-1.97, -3.88, 46.46], [-4.07, -7.86, 46.41], [-5.86, -2.02, 46.41], [0.19, -5.98, 44.6], [-2.09, -3.9, 44.6], [-3.98, -7.91, 44.55], [-5.96, -1.97, 44.55], [2.04, -5.93, 44.38], [-3.95, -3.96, 44.39], [-0.01, -4.01, 44.39], [-1.9, -5.87, 44.39], [-1.93, -0.02, 44.34], [-3.97, -1.84, 44.34], [0.1, -1.97, 44.27], [-2.01, -7.91, 44.26], [-1.93, -1.98, 44.23], [0.02, -7.9, 44.23], [-5.87, -3.95, 44.19], [-4.07, -5.94, 44.19], [-6.06, -1.94, 42.43], [-3.88, -7.95, 42.43], [-1.98, -3.88, 42.39], [0.07, -6.0, 42.39], [-4.01, -3.91, 42.34], [2.11, -5.98, 42.34], [-1.98, -5.83, 42.29], [0.07, -4.05, 42.29], [-3.89, -1.85, 42.24], [-2.01, -0.0, 42.25], [-1.94, -7.98, 42.24], [0.03, -1.9, 42.24], [-3.95, -5.99, 42.09], [-5.98, -3.89, 42.09], [-0.09, -7.9, 42.05], [-1.82, -1.98, 42.05], [-3.84, -5.99, 40.2], [1.93, -3.89, 40.2], [0.03, -7.91, 40.16], [-1.94, -1.97, 40.17], [-1.99, -5.92, 40.01], [0.08, -3.96, 40.01], [-4.03, -4.01, 40.01], [2.12, -5.87, 40.01], [-5.94, -0.03, 39.97], [0.04, -1.82, 39.96], [-3.9, -1.97, 39.93], [1.99, -7.91, 39.92], [-5.94, -1.98, 39.85], [-3.99, -7.9, 39.84], [-1.85, -3.94, 39.8], [-0.06, -5.94, 39.8], [-2.05, -1.93, 38.06], [0.15, -7.95, 38.06], [-5.99, -3.88, 38.02], [-3.95, -6.0, 38.01], [-0.01, -3.9, 37.94], [-1.9, -5.99, 37.93], [2.04, -5.83, 37.9], [-3.95, -4.05, 37.89], [0.12, -1.85, 37.85], [-6.02, -0.0, 37.85], [2.07, -7.98, 37.85], [-3.98, -1.9, 37.85], [0.06, -5.99, 37.7], [-1.97, -3.89, 37.7], [3.92, -7.9, 37.66], [-5.83, -1.98, 37.66], [0.18, -5.99, 35.81], [-2.09, -3.89, 35.81], [-3.99, -7.91, 35.77], [-5.95, -1.97, 35.77], [2.03, -5.92, 35.62], [-3.94, -3.96, 35.62], [-0.01, -4.01, 35.62], [-1.9, -5.87, 35.62], [-1.93, -0.03, 35.57], [-3.97, -1.82, 35.57], [0.11, -1.97, 35.53], [-2.02, -7.91, 35.53], [-1.93, -1.98, 35.45], [0.02, -7.9, 35.45], [-5.86, -3.94, 35.4], [-4.07, -5.94, 35.4], [-6.07, -1.93, 33.67], [-3.87, -7.95, 33.67], [-1.98, -3.88, 33.62], [0.07, -6.0, 33.62], [-4.02, -3.9, 33.54], [2.11, -5.99, 33.54], [-1.98, -5.83, 33.5], [0.07, -4.05, 33.5], [-3.89, -1.85, 33.46], [-2.01, -0.0, 33.46], [-1.94, -7.98, 33.45], [0.03, -1.9, 33.46], [-3.95, -5.99, 33.3], [-5.98, -3.89, 33.3], [-0.09, -7.9, 33.26], [-1.82, -1.98, 33.27], [-3.82, -5.99, 31.42], [1.93, -3.9, 31.42], [0.03, -7.9, 31.4], [-1.94, -1.99, 31.39], [-1.97, -5.91, 31.23], [0.08, -3.97, 31.24], [-4.02, -4.02, 31.23], [2.11, -5.87, 31.23], [-5.92, -0.03, 31.16], [0.05, -1.85, 31.18], [-3.9, -1.96, 31.11], [1.98, -7.92, 31.13], [-5.93, -1.99, 31.02], [-3.98, -7.91, 31.11], [-1.84, -3.94, 30.99], [-0.04, -5.96, 30.99], [-2.06, -1.95, 29.33], [0.13, -7.96, 29.06], [-5.99, -3.9, 29.22], [-3.94, -6.01, 29.27], [0.0, -3.94, 29.07], [-1.89, -5.97, 29.23], [2.01, -5.88, 29.23], [-3.92, -4.06, 29.06], [0.13, -1.88, 29.08], [-6.02, -0.03, 29.09], [2.06, -7.99, 29.13], [-3.99, -1.92, 29.08], [0.06, -5.96, 28.9], [-1.96, -3.91, 28.91], [3.92, -7.93, 28.93], [-5.83, -2.0, 28.85], [0.14, -6.04, 27.0], [-2.07, -3.85, 27.01], [-4.0, -7.9, 27.08], [-5.95, -1.98, 26.9], [2.03, -5.95, 26.65], [-3.92, -4.02, 27.03], [-0.04, -4.02, 26.98], [-1.91, -5.89, 26.67], [-1.91, -0.02, 26.75], [-3.96, -1.73, 26.73], [0.06, -1.93, 26.71], [-2.02, -7.97, 26.74], [-1.96, -1.95, 26.65], [0.01, -7.89, 26.99], [-5.8, -3.99, 26.69], [-4.05, -5.96, 26.73]], "relaxed_positions_A": [[-4.02, -4.02, 6.96], [-1.96, -1.95, 6.91], [-2.04, -2.04, 8.81], [-1.98, -3.95, 8.82], [-3.95, -1.97, 8.82], [-4.02, -4.01, 10.86], [-1.96, -1.95, 10.85], [-2.05, -2.05, 12.82], [-1.97, -3.93, 12.82], [-3.94, -1.96, 12.82], [-4.02, -4.01, 14.81], [-1.96, -1.95, 14.81], [-2.05, -2.05, 16.79], [-1.97, -3.93, 16.79], [-3.94, -1.96, 16.79], [-4.02, -4.01, 18.78], [-1.96, -1.95, 18.78], [-2.06, -2.07, 20.75], [-1.96, -3.93, 20.76], [-3.92, -1.96, 20.76], [-4.01, -3.99, 22.8], [-1.95, -1.97, 22.73], [-2.11, -1.95, 24.66], [-1.99, -3.89, 24.84], [-3.92, -1.9, 24.69], [-4.01, -0.0, 6.96], [2.05, -5.96, 6.91], [1.96, -6.05, 8.81], [2.03, -7.96, 8.82], [0.05, -5.98, 8.82], [-0.02, -8.02, 10.86], [2.05, -5.96, 10.85], [1.95, -6.06, 12.82], [2.03, -7.95, 12.82], [0.07, -5.97, 12.82], [-0.02, -8.02, 14.81], [2.05, -5.97, 14.81], [1.95, -6.06, 16.79], [2.03, -7.95, 16.79], [0.07, -5.97, 16.79], [-0.02, -8.02, 18.78], [2.05, -5.97, 18.78], [1.93, -6.07, 20.75], [2.04, -7.93, 20.76], [0.08, -5.96, 20.76], [-0.03, -8.01, 22.78], [2.03, -5.95, 22.74], [2.05, -6.1, 24.65], [2.06, -7.95, 24.67], [0.09, -5.97, 24.82], [-0.01, -4.02, 6.96], [-5.97, -1.95, 6.91], [-6.05, -2.04, 8.81], [-5.99, -3.95, 8.82], [0.06, -1.97, 8.82], [-0.0, -4.01, 10.86], [-5.97, -1.95, 10.85], [-6.07, -2.05, 12.82], [-5.98, -3.93, 12.82], [0.08, -1.96, 12.82], [-0.01, -4.01, 14.81], [-5.97, -1.95, 14.81], [-6.07, -2.05, 16.79], [-5.98, -3.93, 16.79], [0.08, -1.96, 16.79], [-0.01, -4.01, 18.78], [-5.97, -1.95, 18.78], [-6.08, -2.07, 20.77], [-5.97, -3.93, 20.76], [0.09, -1.96, 20.76], [-0.01, -4.01, 22.86], [-5.96, -1.94, 22.74], [-6.09, -2.08, 24.72], [-5.94, -3.9, 24.7], [0.14, -1.94, 24.72], [-8.02, -0.0, 6.96], [-1.97, -5.96, 6.91], [-2.05, -6.05, 8.81], [-1.99, -7.96, 8.82], [-3.96, -5.98, 8.82], [-4.03, -8.02, 10.86], [-1.97, -5.96, 10.85], [-2.06, -6.06, 12.82], [-1.98, -7.95, 12.82], [-3.95, -5.97, 12.82], [-4.03, -8.02, 14.81], [-1.97, -5.97, 14.81], [-2.06, -6.06, 16.79], [-1.98, -7.95, 16.79], [-3.95, -5.97, 16.79], [-4.03, -8.02, 18.78], [-1.97, -5.97, 18.78], [-2.08, -6.06, 20.74], [-1.97, -7.92, 20.76], [-3.93, -5.96, 20.77], [-8.0, -0.03, 22.76], [-1.94, -5.94, 22.76], [-2.1, -6.12, 24.65], [-1.98, -7.92, 24.72], [-3.97, -5.98, 24.68], [-2.08, -1.92, 46.82], [0.17, -7.97, 46.82], [-6.01, -3.85, 46.87], [-3.93, -6.04, 46.87], [0.03, -3.9, 46.77], [-1.93, -5.99, 46.76], [2.07, -5.79, 46.78], [-3.98, -4.09, 46.78], [0.15, -1.83, 46.81], [-6.05, -0.03, 46.82], [2.12, -7.99, 46.74], [-4.02, -1.89, 46.74], [0.06, -6.0, 46.48], [-1.97, -3.89, 46.48], [-4.07, -7.86, 46.44], [-5.86, -2.03, 46.44], [0.19, -5.99, 44.62], [-2.09, -3.9, 44.62], [-3.98, -7.91, 44.57], [-5.96, -1.97, 44.57], [2.04, -5.93, 44.41], [-3.95, -3.96, 44.41], [-0.01, -4.02, 44.41], [-1.9, -5.87, 44.41], [-1.93, -0.02, 44.36], [-3.97, -1.84, 44.36], [0.1, -1.97, 44.29], [-2.01, -7.92, 44.29], [-1.93, -1.98, 44.26], [0.01, -7.9, 44.26], [-5.87, -3.95, 44.21], [-4.07, -5.94, 44.21], [-6.06, -1.94, 42.46], [-3.88, -7.95, 42.46], [-1.98, -3.88, 42.42], [0.07, -6.0, 42.41], [-4.02, -3.91, 42.36], [2.1, -5.98, 42.36], [-1.98, -5.84, 42.31], [0.07, -4.05, 42.31], [-3.9, -1.86, 42.27], [-2.01, -0.0, 42.27], [-1.94, -7.98, 42.26], [0.03, -1.91, 42.26], [-3.95, -5.99, 42.11], [-5.98, -3.9, 42.11], [-0.09, -7.91, 42.07], [-1.82, -1.98, 42.08], [-3.84, -5.99, 40.23], [1.92, -3.89, 40.23], [0.03, -7.91, 40.19], [-1.94, -1.98, 40.19], [-1.99, -5.92, 40.03], [0.07, -3.97, 40.04], [-4.03, -4.02, 40.03], [2.12, -5.87, 40.03], [-5.95, -0.04, 39.99], [0.04, -1.82, 39.99], [-3.9, -1.98, 39.95], [1.99, -7.92, 39.95], [-5.94, -1.99, 39.87], [-4.0, -7.9, 39.87], [-1.85, -3.94, 39.82], [-0.06, -5.95, 39.82], [-2.05, -1.93, 38.08], [0.14, -7.96, 38.09], [-5.99, -3.89, 38.04], [-3.95, -6.0, 38.04], [-0.01, -3.9, 37.96], [-1.9, -5.99, 37.96], [2.03, -5.84, 37.92], [-3.95, -4.05, 37.92], [0.12, -1.86, 37.87], [-6.02, -0.0, 37.88], [2.07, -7.98, 37.87], [-3.98, -1.91, 37.87], [0.06, -5.99, 37.72], [-1.97, -3.9, 37.72], [3.92, -7.91, 37.68], [-5.83, -1.98, 37.68], [0.18, -5.99, 35.83], [-2.09, -3.89, 35.83], [-3.99, -7.91, 35.79], [-5.95, -1.98, 35.8], [2.03, -5.92, 35.64], [-3.94, -3.97, 35.64], [-0.01, -4.02, 35.64], [-1.9, -5.87, 35.64], [-1.93, -0.04, 35.6], [-3.98, -1.82, 35.59], [0.11, -1.98, 35.56], [-2.02, -7.92, 35.55], [-1.93, -1.99, 35.48], [0.02, -7.9, 35.47], [-5.87, -3.94, 35.43], [-4.07, -5.95, 35.43], [-6.07, -1.93, 33.69], [-3.87, -7.96, 33.69], [-1.98, -3.89, 33.65], [0.07, -6.0, 33.64], [-4.02, -3.9, 33.57], [2.11, -5.99, 33.56], [-1.98, -5.84, 33.53], [0.07, -4.05, 33.53], [-3.9, -1.86, 33.48], [-2.01, -0.0, 33.48], [-1.94, -7.98, 33.48], [0.03, -1.91, 33.48], [-3.95, -5.99, 33.33], [-5.98, -3.9, 33.33], [-0.09, -7.91, 33.29], [-1.82, -1.98, 33.29], [-3.83, -6.0, 31.45], [1.93, -3.9, 31.44], [0.02, -7.91, 31.41], [-1.94, -1.99, 31.4], [-1.97, -5.92, 31.25], [0.08, -3.97, 31.25], [-4.03, -4.02, 31.25], [2.11, -5.87, 31.25], [-5.93, -0.04, 31.18], [0.04, -1.85, 31.2], [-3.91, -1.96, 31.14], [1.97, -7.93, 31.16], [-5.94, -2.0, 31.02], [-3.98, -7.91, 31.12], [-1.85, -3.94, 31.01], [-0.04, -5.96, 31.02], [-2.06, -1.95, 29.36], [0.13, -7.96, 29.08], [-5.99, -3.9, 29.22], [-3.94, -6.01, 29.27], [-0.0, -3.94, 29.08], [-1.9, -5.98, 29.26], [2.01, -5.88, 29.25], [-3.93, -4.07, 29.08], [0.13, -1.88, 29.08], [-6.02, -0.04, 29.08], [2.06, -7.98, 29.13], [-3.99, -1.93, 29.07], [0.06, -5.96, 28.9], [-1.96, -3.91, 28.92], [3.91, -7.93, 28.94], [-5.83, -2.01, 28.87], [0.13, -6.05, 27.01], [-2.08, -3.85, 27.02], [-4.0, -7.9, 27.09], [-5.95, -1.98, 26.89], [2.03, -5.96, 26.64], [-3.92, -4.02, 27.03], [-0.05, -4.03, 26.99], [-1.92, -5.89, 26.67], [-1.92, -0.02, 26.77], [-3.97, -1.74, 26.74], [0.05, -1.93, 26.73], [-2.03, -7.97, 26.76], [-1.96, -1.96, 26.64], [0.01, -7.9, 26.99], [-5.81, -3.99, 26.7], [-4.05, -5.97, 26.74]], "largest_force_eV_per_A": 0.039}, "run_times": ["structure search with the learned potential PET-MAD and D3 (260 atoms): 717 s on 16 vCPUs (AMD EPYC).", "r²SCAN+rVV10 potentials and edges of a bulk crystal in our DFT code, 2 runs (5 to 32 atoms): 17 to 25 s each on 16 vCPUs (AMD EPYC, Intel Xeon).", "HSE06 band edges of a bulk crystal in our DFT code (5 atoms): 19 s on 16 vCPUs (Intel Xeon).", "HSE06 band edges of a bulk crystal in our DFT code (32 atoms): 13 s on 60 vCPUs (AMD EPYC).", "r²SCAN+rVV10 relaxation of a slab in our DFT code, 5 runs (100 to 260 atoms): 73 to 592 s each on 16 vCPUs (Intel Xeon).", "r²SCAN+rVV10 single point of a slab in our DFT code, 2 runs (260 atoms): 265 to 317 s each on 60 vCPUs (Intel Xeon).", "r²SCAN+rVV10 single point of a slab in our DFT code, 3 runs (100 to 160 atoms): 131 to 168 s each on 16 vCPUs (Intel Xeon)."]}